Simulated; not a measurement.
{"property": "ideal tensile strength", "host": "NbSi2", "host_structure": "C40", "load": "tension along [1 0 -1 0]", "series": ["Ideal strengths of C40 NbSi2", "The ideal strength of C40 crystals in tension along [1 0 -1 0]"], "definition": "The crystal is stretched along [1 0 -1 0], which is z, with its atoms and the other five stresses relaxed. The x axis is along [-1 2 -1 0]. The ideal strength is the first peak of the true stress against the engineering strain, along a path that keeps the cell's periodicity and the symmetry that the load leaves. It is an upper bound for a crystal with no defects, and real ones usually fail far below it.", "method": "r²SCAN, PBEsol and RPBE each relaxed the crystal and followed its own path, in VASP 6.6.1 (a patched build), in a cell of 9 atoms with 972 k-points and Methfessel–Paxton smearing of 0.2 eV. All values are from plane waves to 600 eV and the PAW datasets Nb_sv_GW and Si. Stresses were corrected for the basis's Pulay stress. An optimiser of ours relaxed whatever the load's symmetry leaves free, until what was left should change the stress by about 1% or 0.02 GPa, though a point, even the peak, can be some 6% high where the crystal is about to give way. The highest point was then nudged, within that symmetry, and relaxed again more tightly. A fall of under 2% or 0.12 GPa isn't counted as a peak. The peak is the highest calculated point, so its strain can be off by half a step, and its stress can be about 2% low. The runs had no spin, and at the highest stress a start from parallel moments found no lower state. r²SCAN's path was tested near its highest stress, and further back if it was unstable there. The test took the phonons by finite displacements (Phonopy), at the 2 wavevectors of a supercell of 18 atoms with 128 k-points, and long waves in every direction from the elastic constants under that stress. It misses instabilities at other wavevectors, and any that has healed by that strain. Wavevectors are in the conventional cell's reciprocal vectors. There is no spin–orbit coupling, zero-point motion or temperature.", "known_errors": "On the cases calculated so far, the main method missed its check against published measurements, most of them taken from abstracts or at second hand: the limit in tension should be at least the strength of the best whiskers, nanowires and sheets, and was 2.4 times that at the median of 31 axes. But it was over 10% below in 5, mostly fcc metals along [1 1 0], whose measurements are themselves doubtful. Over all, the order was right in 84% of the pairs whose measurements differ by over 30%. In a sample of cases, a finer k-mesh with less smearing moved most peaks by under 1%, but several metals' by up to 7%. Where a curve pauses, the mesh can also decide whether that pause counts as the first peak, and so change the value severalfold. Single points in a second code, our DFT code, on the same structures gave most peak stresses within 2%, and all over 1 GPa within 6%. A metal's first slope is less certain than its peak. ", "peak_stress_GPa": {"r2SCAN": 25.9, "PBEsol": 26.8, "RPBE": 23.5}, "agreement": "The methods span 3.3 GPa, or 13% of their mean size.", "strain_at_the_peak_percent": {"r2SCAN": 15.0, "PBEsol": 16.4, "RPBE": 15.0}, "how_the_path_ends": {"r2SCAN, PBEsol and RPBE": "The stress passes through a smooth peak."}, "earlier_instability": "In r²SCAN no tested phonon or long wave is clearly unstable at a strain of 15.0%, where the stress is 100% of its highest.", "peak_stress_over_modulus_under_this_load_r2SCAN": 0.075, "unstrained_crystal": {"space_group": "P6_222 (180)", "conventional_cell_to_which_the_indices_refer": {"r2SCAN": {"a_ang": 4.795, "c_ang": 6.58, "gamma": 120.0}, "PBEsol": {"a_ang": 4.77, "c_ang": 6.575, "gamma": 120.0}, "RPBE": {"a_ang": 4.832, "c_ang": 6.639, "gamma": 120.0}}, "modulus_under_this_load_from_the_elastic_constants_r2SCAN_GPa": 343, "the_same_from_a_parabola_through_the_path's_first_three_points_r2SCAN_GPa": 342, "structure_r2SCAN": {"cell_ang": [[-2.398, 0.0, 4.153], [4.795, 0.0, 0.0], [0.0, 6.58, 0.0]], "atoms_ang": ["Nb -1.199 3.290 2.077", "Nb 2.398 1.097 0.000", "Nb 1.199 5.483 2.077", "Si 1.139 3.290 0.658", "Si 2.398 1.097 2.838", "Si 3.657 5.483 0.658", "Si 1.259 3.290 3.495", "Si 0.000 1.097 1.315", "Si -1.259 5.483 3.495"]}}, "path_r2SCAN": {"columns": ["strain_percent", "stress_GPa", "energy_meV_per_atom", "volume_change_percent", "strain_along_x_percent", "strain_along_y_percent", "the_Nb–Si_bond_that_stretches_most_ang"], "rows": ["0.0 | 0.01 | 0.0 | 0.0 | 0.0 | 0.0 | 2.838", "1.0 | 3.3 | 1.5 | 0.7 | -0.1 | -0.2 | 2.869", "2.5 | 7.77 | 9.1 | 1.7 | -0.4 | -0.4 | 2.915", "5.0 | 14.0 | 33.8 | 3.5 | -0.7 | -0.7 | 2.995", "7.5 | 18.9 | 70.8 | 5.2 | -1.1 | -1.0 | 3.079", "10.0 | 22.5 | 116.7 | 6.9 | -1.5 | -1.3 | 3.17", "12.5 | 24.8 | 168.8 | 8.5 | -1.9 | -1.7 | 3.269", "15.0 | 25.9 | 224.4 | 10.1 | -2.1 | -2.2 | 3.385", "17.5 | 25.5 | 280.3 | 11.7 | -2.2 | -2.8 | 3.507", "20.0 | 18.9 | 330.9 | 13.7 | -1.4 | -3.9 | 3.686"]}, "tests_of_stability_r2SCAN": {"columns": ["strain_percent", "lowest_phonon", "stiffness_of_the_softest_long_wave_GPa"], "rows": ["15.0 | 2.71 THz at q = (0, 0, 0.5) | 8.6"]}, "path_PBEsol_strain_percent_and_stress_GPa": "0.0 0.0; 1.0 3.34; 2.5 7.84; 5.0 14.1; 7.5 19.0; 10.0 22.7; 12.5 25.1; 15.0 26.6; 16.4 26.8; 17.5 26.5; 18.8 26.0; 20.0 25.2", "path_RPBE_strain_percent_and_stress_GPa": "0.0 0.0; 1.0 3.01; 2.5 7.09; 5.0 12.8; 7.5 17.2; 10.0 20.4; 12.5 22.5; 15.0 23.5; 17.5 23.2; 20.0 21.1", "at_the_highest_stress_r2SCAN": {"space_group": "C222 (21)", "stresses_xx_yy_zz_yz_xz_xy_GPa_tension_positive": [-0.03, -0.02, 25.9, 0.0, 0.0, 0.0], "bonds_in_the_cell_with_their_lengths_unstrained_and_here_ang": ["2 Nb–Si: 2.84 to 3.39", "4 Nb–Si: 2.73 to 3.18", "2 Si–Si: 2.84 to 3.20", "2 Si–Si: 2.84 to 3.08", "1 Si–Si: 2.63 to 2.78", "2 Si–Si: 2.63 to 2.77", "4 Nb–Si: 2.73 to 2.81", "5 more sets", "4 Nb–Si: 2.73 to 2.73", "4 Nb–Si: 2.61 to 2.60", "4 Si–Si: 2.56 to 2.52"], "structure": {"cell_ang": [[-2.346, 0.0, 4.776], [4.692, 0.0, 0.0], [0.0, 6.437, 0.0]], "atoms_ang": ["Nb -1.173 3.237 2.388", "Nb 2.346 1.073 0.000", "Nb 1.173 5.346 2.388", "Si 1.141 3.238 0.788", "Si 2.346 1.073 3.385", "Si 3.551 5.345 0.788", "Si 1.205 3.238 3.988", "Si 0.000 1.073 1.391", "Si -1.205 5.345 3.988"]}}, "run_times": ["r²SCAN relaxation of the crystal, in VASP (9 atoms): 661 s on 32 vCPUs (AMD EPYC).", "r²SCAN relaxations along the path, in VASP, 2 runs (9 atoms): 913 to 1,298 s each on 32 vCPUs (AMD EPYC).", "r²SCAN single point at the peak, and a trial of moments, in VASP (9 atoms): 273 s on 32 vCPUs (AMD EPYC).", "r²SCAN phonons and stiffness of the unstrained crystal, in VASP (36 atoms): 7,608 s on 32 vCPUs (AMD EPYC).", "r²SCAN phonons and stiffness of the strained crystal, in VASP (18 atoms): 6,554 s on 32 vCPUs (AMD EPYC).", "PBEsol relaxation of the crystal, in VASP (9 atoms): 106 s on 32 vCPUs (Intel Xeon).", "PBEsol relaxations along the path, in VASP (9 atoms): 773 s on 32 vCPUs (Intel Xeon).", "RPBE relaxation of the crystal, in VASP (9 atoms): 180 s on 32 vCPUs (AMD EPYC).", "RPBE relaxations along the path, in VASP (9 atoms): 816 s on 32 vCPUs (Intel Xeon)."]}